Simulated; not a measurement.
{"property": "how strain changes a point defect's energies", "host": "silicon", "formula": "Si", "defect": "Al on a site of Si paired with an interstitial Li", "symbol": "Al_Si–Li_i", "method": "Plane-wave PAW DFT, in a supercell of 256 sites with one k-point away from Γ, Gaussian smearing of 0.01 eV and no symmetry, at 0 K and without vibrations, dispersion or spin–orbit coupling. Each charge starts from its own lowest site, structure and spin, which a search of many sites, rebonded shapes and random moves had found in r²SCAN and HSE06, without strain and with an older build. HSE06 relaxed the atoms to 0.005 eV/Å without strain, and to 0.01 at each strain of the series. DD-r²SCAN and r²SCAN each moved the atoms again, without strain. Each method has its own lattice and elastic constants, and its cutoff's middle is 390 eV in HSE06, 450 eV in DD-r²SCAN and 450 eV in r²SCAN. DD-r²SCAN is a dielectric-dependent global hybrid on r²SCAN, whose 8.5% of exact exchange is the inverse of r²SCAN's optical permittivity. G₀W₀ gives only the slope of the host's gap, on r²SCAN's orbitals and lattice and among 6×6×6 k-points, and warned that its gap or screening isn't converged. Each relaxed cell was searched for lower electronic states. A strained one starts from the unstrained structure and magnetic order, so another form may come lower under strain. Dipoles come from the stress less the perfect supercell's, averaged over the defect's own symmetry.", "known_error": "Against measurements, and as a share of their mean size, HSE06 missed the volumes of 12 dopants in Si, Ge, GaAs and diamond by 20% on average, the pressure shifts of 16 levels in Si, Ge, GaAs and InP by 19%, and the traceless dipoles of 6 defects in Si and diamond by 26%, with every clear sign right. Most of those levels' shifts are largely the band's own. No other host was checked, and so no oxide or nitride.", "definitions": "Strain and stress are positive in tension. The conventional cell's a lies along x and its b in the plane of x and y, and tensors are listed as xx, yy, zz, yz, xz and xy. The elastic dipole is minus the formation energy's slope in the strain, with the atoms' chemical potentials fixed. The relaxation volume is that energy's slope in the pressure, where 1 Å³ is 6.24 meV/GPa. It's the crystal's change of volume at a fixed number of sites. An atom's listed neighbours are only its nearest, and may leave out bonds that are over about a tenth longer. Under biaxial strain the crystal is a film on the named plane with a free face, and under uniaxial stress a bar along the named direction with free sides, both by linear elasticity. Slopes are for the printed orientation under each equivalent plane or direction. The series takes at each sign the one that lowers the energy most, as if the defect could turn.", "notes": [], "host_crystal": {"space_group": "Fd-3m", "a_b_c_Å": {"HSE06": [5.439, 5.439, 5.439], "DD-r²SCAN": [5.438, 5.438, 5.438], "r²SCAN": [5.444, 5.444, 5.444]}, "volume_per_atom_Å3": {"HSE06": 20.11, "DD-r²SCAN": 20.1, "r²SCAN": 20.17}, "bulk_modulus_GPa": {"HSE06": 98, "DD-r²SCAN": 99, "r²SCAN": 97}, "elastic_constants_in_HSE06_GPa": {"C11": 169, "C12": 63, "C44": 81}, "band_gap_eV": {"HSE06": 1.14, "DD-r²SCAN": 1.13, "r²SCAN": 0.77}, "gap_under_pressure_meV_per_GPa": {"HSE06": -17.8, "DD-r²SCAN": -17.0, "r²SCAN": -17.7, "G₀W₀": -15.4}}, "states": [{"charge": 0, "net_spin_μB": 0, "structure_in_HSE06": {"point_group_within_0.04_Å": "3m", "in_words": "One Al has 4 Si at 2.37 to 2.46 Å and 1 Li at 2.44 Å, and lies 0.16 Å from a site of Si, which in the perfect crystal has 4 neighbours at a mean 2.35 Å. One Li lies between the sites, with 1 Al at 2.44 Å, 3 Si at 2.48 Å and 6 Si at 2.70 to 2.78 Å.", "nearest_atoms_Å": ["Al 0.70 -0.70 -0.70", "Li -0.70 0.70 0.70", "Si 2.07 -2.07 -2.07", "Si -0.78 0.78 -2.00", "Si 2.00 0.78 0.78", "Si -0.78 -2.00 0.78", "Si 0.67 2.17 2.16", "Si -2.16 2.17 -0.67", "Si -2.16 -0.67 2.17", "Si -3.48 0.75 0.75", "Si -0.75 3.48 0.75", "Si -0.75 0.75 3.48"]}, "Bader_charges_and_volumes_in_HSE06": "Al +1.88 e and 7.9 Å³; Li +0.85 e and 3.1 Å³", "elastic_dipole_eV": {"HSE06": [6.5, 6.5, 6.5, 0.6, -0.6, -0.6], "DD-r²SCAN": [6.6, 6.6, 6.6, 0.6, -0.6, -0.6], "r²SCAN": [6.5, 6.5, 6.5, 0.6, -0.6, -0.6]}, "relaxation_volume_Å3": {"HSE06": 10.6, "DD-r²SCAN": 10.8, "r²SCAN": 10.8}, "slopes_of_the_formation_energy": {"meV_per_%_of_biaxial_strain": {"(0 0 1), (0 1 0), (1 0 0)": {"HSE06": -82, "DD-r²SCAN": -84, "r²SCAN": -83}}, "meV_per_%_of_strain_under_uniaxial_stress": {"[1 1 0], [1 0 1], [0 1 -1]": {"HSE06": -32, "DD-r²SCAN": -33, "r²SCAN": -33}, "[1 -1 0], [1 0 -1], [0 1 1]": {"HSE06": -44, "DD-r²SCAN": -46, "r²SCAN": -45}}}}], "agreement_of_the_methods": "Each of the defect's volumes and slopes has 3 methods. Of the 4 that aren't close to zero, they agree on every sign, and their range is a median 3% of the largest size.", "series_in_HSE06": {"hydrostatic_pressure": {"volume_change_%": [-1.5, 0.0, 1.5], "pressure_GPa": [1.52, 0.0, -1.42], "band_gap_eV": [1.109, 1.136, 1.162], "charge_0": {"change_in_formation_energy_meV": [98, 0, -96], "mean_distance_from_Al_to_its_4_nearest_Si_Å": [2.428, 2.44, 2.452], "mean_distance_from_Li_to_its_1_nearest_Al_Å": [2.427, 2.437, 2.447]}}, "biaxial_strain_on_(0 0 1)_unless_another_is_named": {"strain_%": [-2.0, -1.0, 0.0, 1.0, 2.0], "stress_GPa": [-3.92, -1.9, 0.0, 1.8, 3.49], "volume_change_per_unit_strain": 1.26, "band_gap_eV": [0.89, 1.015, 1.136, 0.965, 0.799], "charge_0": {"change_in_formation_energy_meV": [165, 82, 0, -81, -161], "mean_distance_from_Al_to_its_4_nearest_Si_Å": [2.421, 2.43, 2.44, 2.45, 2.46], "mean_distance_from_Li_to_its_1_nearest_Al_Å": [2.42, 2.429, 2.437, 2.446, 2.454]}}, "uniaxial_stress_along_[1 1 0]_unless_another_is_named": {"strain_%": [-1.0, 0.0, 1.0], "stress_GPa": [-1.76, 0.0, 1.7], "volume_change_per_unit_strain": 0.59, "band_gap_eV": [1.027, 1.136, 1.048], "charge_0": {"direction": ["[1 1 0]", null, "[1 -1 0]"], "change_in_formation_energy_meV": [32, 0, -44], "mean_distance_from_Al_to_its_4_nearest_Si_Å": [2.436, 2.44, 2.445], "mean_distance_from_Li_to_its_1_nearest_Al_Å": [2.434, 2.437, 2.442]}}}, "run_times": ["HSE06 relaxation and search for lower states of the perfect supercell, in the DFT code (256 atoms): 30 s on one H200.", "HSE06 relaxation and search for lower states, in the DFT code (257 atoms): 34 s on one H200.", "HSE06 relaxations and searches for lower states under strain of the perfect supercell, in the DFT code, 2 runs (256 atoms): 59 to 105 s each on one H100.", "HSE06 relaxations and searches for lower states under strain of the perfect supercell, in the DFT code, 2 runs (256 atoms): 61 to 65 s each on one H200.", "HSE06 relaxations and searches for lower states under strain, in the DFT code (257 atoms): 234 s on one H200.", "DD-r²SCAN relaxation and search for lower states of the perfect supercell, in the DFT code (256 atoms): 47 s on one H200.", "DD-r²SCAN relaxation and search for lower states, in the DFT code (257 atoms): 49 s on one H200.", "r²SCAN relaxation and search for lower states of the perfect supercell, in the DFT code (256 atoms): 158 s on 16 vCPUs (AMD EPYC).", "r²SCAN relaxation and search for lower states, in the DFT code (257 atoms): 185 s on 16 vCPUs (Intel Xeon)."]}